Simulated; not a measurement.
{"formula": "Y2Ni3GaSn4", "space_group": "P-4m2", "property": "Bader charges", "method": {"name": "r²SCAN, with Bader's analysis of the density", "program": "our DFT code", "known_error": "In our tests on over 100 crystals, our DFT code's and VASP's mean charges of an element differed by 0.01 e in the median, and by about 0.3 e at most, in perchlorates, where our DFT code's match a calculation with all the electrons."}, "notes": ["Sites are numbered by element in the order of the structure's list, and are given only where an element's atoms differ by 0.05 e or more.", "A Bader charge is not an oxidation state: in a salt it's usually smaller, and in an alloy it also counts how the atoms share the space.", "Our own script averages the atoms' charges, and gives any maximum of the density on a bond between two like atoms of a non-metal or metalloid to those atoms.", "Electrons between the atoms, as in an electride, count as an atom's unless the density has a maximum there.", "The values leave out spin–orbit coupling."], "structure": {"cell": {"a": 4.221, "c": 11.06}, "sites": [["Y", "2g", 0, 0.5, 0.257], ["Ni", "1a", 0, 0, 0], ["Ni", "2g", 0, 0.5, 0.6328], ["Ga", "1b", 0.5, 0.5, 0], ["Sn", "1c", 0.5, 0.5, 0.5], ["Sn", "1d", 0, 0, 0.5], ["Sn", "2g", 0, 0.5, 0.8544]], "relaxed_in": "r²SCAN", "starting_structure": "a guess, made by putting other elements into a known structure and scaling its cell"}, "values": {"mean_charges_e": {"Y": 1.69, "Ni": -0.68, "Ga": -0.08, "Sn": -0.32}, "charges_of_unlike_sites_e": {"Ni1": -0.41, "Ni2": -0.82, "Sn1": -0.07, "Sn2": -0.07, "Sn3": -0.56}, "mean_basin_volumes_Å3": {"Y": 16.9, "Ni": 17.1, "Ga": 18.3, "Sn": 23.4}}, "ground_state": {"method": "r²SCAN", "program": "our DFT code", "energy_above_hull_meV_per_atom": 106, "magnetic_order": "none"}, "run_times": {"this_property": ["Our DFT code, r²SCAN single point with Bader charges (10 atoms, 432 k-points): 52 s on 4 vCPUs (AMD EPYC)."]}}